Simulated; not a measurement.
{"material": "P2₁/m Y₂S₃(10-1) on Pnma SrCaSi(001)", "family": "junctions of semiconductors and insulators", "design": {"substrate": "SrCaSi", "film": "Y2S3", "fit": 1}, "method": "One abrupt interface between two stoichiometric slabs in vacuum, at 0 K, with the film strained to the substrate. Indices are on the axes of each space group's standard setting. Each crystal was relaxed beforehand in r²SCAN+rVV10 in VASP. The learned potential PET-MAD ranked its faces and endings, and with D3 chose the arrangement, and but for magnetic metals and some other magnets set the film's thinning and inner displacements and each slab's far face, which DFT holds as they are. r²SCAN+rVV10 in our DFT code (PAW, 480 eV, dipole correction) relaxed up to 6 Å on each side of the interface, and the same atoms of each slab alone, for up to three pairs of endings. The values are those of the pair with the highest work of separation less the cost of its two cuts, which is the potential's less what the bare slabs gain in DFT. Band edges are those of the unstrained bulk crystals in HSE06, plus any spin–orbit shift from r²SCAN in VASP, lined up by the atoms' potentials in each slab's middle, and followed to the interface along any field there.", "check_against_measurements": {"summary": "The valence offsets were compared with published measurements on 103 pairs, whatever face was measured, and the conduction offsets on 40, many of them derived from measured gaps. They were 0.91 and 0.93 eV off (root mean square). Half of the valence offsets were within 0.38 eV, but 19 missed by over 1 eV, and the worst by 3.9 eV. Sorted afterwards, those with a face that is said to be made neutral by a partly filled plane, or with a warning of a field, did no better than predicting no change, and those with a gap of over 6 eV were about 1.2 eV off. The work and the dipole are unchecked. About a fifth of the library was added after this comparison: most of its magnets, ordered alloys and semimetals, every crystal of over 24 atoms, and those with Pr, Nd or a noble gas.", "properties": {"valence offset": {"bar": "missed, with a mean error in a change of 0.92 eV, against a bar of 0.35 and 1.76 for predicting no change", "least_change_taken_as_resolved": "0.95 eV"}, "conduction offset": {"bar": "missed, with a mean error in a change of 0.70 eV, against a bar of 0.35 and 1.42 for predicting no change", "least_change_taken_as_resolved": "0.95 eV"}}}, "warnings": ["Only those faces of Y₂S₃ that have small cells were tried, so it may have one of lower energy.", "Nothing tests how far the two crystals would react in time, or whether this interface could be grown. Other faces, endings or oxygen contents can give very different values."], "caution": "Some of these results are doubtful; see the notes after them.", "substrate": {"formula": "SrCaSi", "space_group": "Pnma", "lattice_lengths_A": [8.066, 4.911, 9.105], "face": "(001)", "cells_in_the_ending": 1, "outer_planes_before_relaxing": "Sr, CaSi at 0.8 Å, CaSi at 2.5 Å", "on_the_relaxed_bare_face": "each element's outermost atom lies at a depth of 0.0 Å for Sr, 0.8 Å for Si and 0.8 Å for Ca", "hse06_gap_eV": 0.84, "r2scan_rvv10_gap_without_spin_orbit_coupling_eV": 0.67, "spin_orbit_coupling_included": true, "bare_ionisation_energy_eV": 2.72, "bare_electron_affinity_eV": 1.88}, "film": {"formula": "Y2S3", "space_group": "P2_1/m", "lattice_lengths_A": [10.176, 4.015, 17.565], "face": "(10-1)", "cells_in_the_ending": 1, "outer_planes_before_relaxing": "YS, S at 0.5 Å, Y at 1.6 Å, YS₂ at 2.2 Å", "on_the_relaxed_bare_face": "each element's outermost atom lies at a depth of 0.0 Å for S and 0.3 Å for Y", "note": "The lattice lengths are the unstrained crystal's, and the bare levels the strained film's.", "hse06_gap_eV": 2.34, "r2scan_rvv10_gap_without_spin_orbit_coupling_eV": 1.82, "spin_orbit_coupling_included": true, "bare_ionisation_energy_eV": 6.51, "bare_electron_affinity_eV": 4.16}, "fit": "2 cells of Y₂S₃(10-1) on 4 of SrCaSi(001), with [010] along [100], in 158.5 Å² and 240 atoms; the film is strained by +3.8% and +0.5% in the plane and −1.5% along its normal", "values": {"valence_offset_eV": -2.0, "conduction_offset_eV": -0.49, "work_of_separation_J_per_m2": 0.97, "shortest_distance_across_A": 2.31, "interface_dipole_eV": 1.79, "alignment": "staggered (type II), with the lower conduction edge in Y₂S₃ and the higher valence edge in SrCaSi"}, "standard_errors": {"valence_offset_eV": 0.2, "conduction_offset_eV": 0.2, "interface_dipole_eV": 0.2}, "definitions": {"valence_offset_eV": "The film's valence edge less the substrate's.", "conduction_offset_eV": "The film's conduction edge less the substrate's.", "work_of_separation_J_per_m2": "The energy to part the interface into two relaxed slabs, with the film still strained.", "shortest_distance_across_A": "The shortest distance between an atom of the substrate and one of the film.", "interface_dipole_eV": "How far joining raises the film's levels against the substrate's, from where a common vacuum level puts them.", "standard_errors": "Rough allowances for tied endings, a field in a slab, charge in r²SCAN's bands or a semimetal's gap on the k-mesh. They aren't statistical, and leave out the method's own error."}, "search": ["the learned potential PET-MAD, with D3's dispersion, relaxed 32 placings of 2 pairs of endings, and has a work of separation of 0.99 J/m² for this one", "SrCaSi ends, before relaxing and in one cell of its face, in Sr, CaSi at 0.8 Å, CaSi at 2.5 Å", "Y₂S₃ ends, before relaxing and in one cell of its face, in YS, S at 0.5 Å, Y at 1.6 Å, YS₂ at 2.2 Å"], "other_endings": ["in the same DFT with Y₂S₃ ending in S, Y at 0.7 Å, YS at 1.6 Å, S at 2.3 Å (the cut goes through a plane of S₂, and leaves it partly filled, with S), which ranks 0.09 J/m² behind: valence offset −2.27 eV, conduction offset −0.77 eV, dipole +1.15 eV and work of separation 0.72 J/m², with a bare ionisation energy of 6.15 eV for Y₂S₃ and S–Si nearest across (its joined cell's furthest atom, of Sr, moved 3.10 Å; less sure, for a field in a slab, charge in r²SCAN's own bands, a rearranged joined cell, a rearranged bare slab and the start of a reaction or of mixing)"], "bonding": "shortest distance across 2.31 Å (S–Si, the film's atom first); contacts within 1.17 times their covalent radii and 0.7 Å of both atoms' shortest: S–Si 0.6 per nm² at 2.31 Å, S–Ca 1.3 per nm² at 2.73–2.97 Å, Y–Si 1.3 per nm² at 2.77–2.79 Å, S–Sr 3.8 per nm² at 2.90–3.19 Å, Y–Ca 0.6 per nm² at 3.47 Å, Y–Sr 0.6 per nm² at 3.56 Å", "structure": {"cell_A": [[0.0, 8.066, 0.0], [-19.644, 0.0, 0.0], [0.0, 0.0, 56.0]], "symbols": "Sr Si Ca Ca Si Sr Sr Si Ca Ca Si Sr Sr Si Ca Ca Si Sr Sr Si Ca Ca Si Sr Sr Si Ca Ca Si Sr Sr Si Ca Ca Si Sr Sr Si Ca Ca Si Sr Sr Si Ca Ca Si Sr Sr Si Ca Ca Si Sr Sr Si Ca Ca Si Sr Sr Si Ca Ca Si Sr Sr Si Ca Ca Si Sr Sr Si Ca Ca Si Sr Sr Si Ca Ca Si Sr Sr Si Ca Ca Si Sr Sr Si Ca Ca Si Sr Sr Si Ca Ca Si Sr Sr Si Ca Ca Si Sr Sr Si Ca Ca Si Sr Sr Si Ca Ca Si Sr S Y S Y S S Y S Y S S S Y Y S S Y Y S S S Y S Y S S Y S Y S S Y S Y S S Y S Y S S S Y Y S S Y Y S S S Y S Y S S Y S Y S S Y S Y S S Y S Y S S S Y Y S S Y Y S S S Y S Y S S Y S Y S S Y S Y S S Y S Y S S S Y Y S S Y Y S S S Y S Y S S Y S Y S", "substrate_atoms": 120, "positions_from_the_learned_potential_A": [[-11.05, 3.73, 7.15], [-13.51, 1.97, 7.97], [-13.51, 7.08, 7.98], [-11.05, 1.13, 9.43], [-11.05, 6.14, 9.58], [-13.51, 3.94, 10.36], [-13.5, 7.95, 11.64], [-11.05, 2.15, 12.32], [-11.05, 5.22, 12.61], [-13.51, 2.84, 13.96], [-13.51, 5.91, 14.25], [-11.05, 0.17, 14.92], [-11.05, 4.21, 16.2], [-13.51, 1.88, 16.87], [-13.51, 6.87, 17.16], [-11.05, 1.19, 18.51], [-11.05, 6.19, 18.8], [-13.51, 3.86, 19.47], [-13.51, 7.89, 20.76], [-11.05, 2.15, 21.42], [-11.05, 5.22, 21.71], [-13.51, 2.84, 23.06], [-13.51, 5.91, 23.35], [-11.09, 0.16, 24.08], [-11.09, 4.11, 25.45], [-13.47, 1.79, 25.92], [-13.45, 6.83, 26.32], [-11.14, 1.07, 27.84], [-11.03, 6.17, 27.84], [-13.31, 5.2, 29.7], [-6.14, 3.73, 7.15], [-8.6, 1.97, 7.97], [-8.6, 7.08, 7.98], [-6.14, 1.13, 9.43], [-6.14, 6.14, 9.58], [-8.59, 3.94, 10.36], [-8.59, 7.95, 11.64], [-6.14, 2.15, 12.32], [-6.14, 5.22, 12.61], [-8.59, 2.84, 13.96], [-8.59, 5.91, 14.25], [-6.14, 0.17, 14.92], [-6.14, 4.21, 16.2], [-8.59, 1.88, 16.87], [-8.59, 6.87, 17.16], [-6.14, 1.19, 18.51], [-6.14, 6.19, 18.8], [-8.59, 3.86, 19.47], [-8.59, 7.89, 20.76], [-6.14, 2.15, 21.42], [-6.14, 5.22, 21.71], [-8.59, 2.84, 23.06], [-8.59, 5.91, 23.35], [-6.16, 0.17, 24.04], [-6.26, 4.27, 25.27], [-8.67, 2.0, 26.04], [-8.67, 7.01, 26.32], [-6.24, 1.29, 27.63], [-6.18, 6.32, 27.76], [-8.65, 4.35, 28.81], [-1.23, 3.73, 7.15], [-3.68, 1.97, 7.97], [-3.69, 7.08, 7.98], [-1.23, 1.13, 9.43], [-1.23, 6.14, 9.58], [-3.68, 3.94, 10.36], [-3.68, 7.95, 11.64], [-1.23, 2.15, 12.32], [-1.23, 5.22, 12.61], [-3.68, 2.84, 13.96], [-3.68, 5.91, 14.25], [-1.23, 0.17, 14.92], [-1.23, 4.21, 16.2], [-3.68, 1.88, 16.87], [-3.68, 6.87, 17.16], [-1.23, 1.19, 18.51], [-1.23, 6.19, 18.8], [-3.68, 3.86, 19.47], [-3.68, 7.89, 20.76], [-1.23, 2.15, 21.42], [-1.23, 5.22, 21.71], [-3.68, 2.84, 23.06], [-3.68, 5.91, 23.35], [-1.17, 0.11, 24.06], [-1.23, 4.11, 25.22], [-3.69, 1.92, 25.93], [-3.74, 7.02, 26.21], [-1.26, 1.01, 27.73], [-1.28, 6.08, 27.55], [-3.79, 4.16, 28.26], [-15.96, 3.73, 7.15], [-18.42, 1.97, 7.97], [-18.42, 7.08, 7.98], [-15.96, 1.13, 9.43], [-15.97, 6.14, 9.58], [-18.42, 3.94, 10.36], [-18.41, 7.95, 11.64], [-15.96, 2.15, 12.32], [-15.96, 5.22, 12.61], [-18.42, 2.84, 13.96], [-18.42, 5.91, 14.25], [-15.96, 0.17, 14.92], [-15.96, 4.21, 16.2], [-18.42, 1.88, 16.87], [-18.42, 6.87, 17.16], [-15.96, 1.19, 18.51], [-15.96, 6.19, 18.8], [-18.42, 3.86, 19.47], [-18.42, 7.89, 20.76], [-15.96, 2.15, 21.42], [-15.96, 5.22, 21.71], [-18.42, 2.84, 23.06], [-18.42, 5.91, 23.35], [-15.93, 0.12, 24.1], [-15.81, 4.09, 25.34], [-18.44, 1.82, 25.96], [-18.33, 6.89, 26.34], [-15.8, 1.05, 27.81], [-15.85, 6.06, 27.7], [-18.3, 3.91, 28.32], [-17.65, 4.01, 48.85], [-0.62, 4.0, 48.57], [-3.3, 4.0, 48.81], [-16.19, 1.99, 47.58], [-0.85, 1.98, 47.06], [-14.38, 4.01, 47.25], [-3.69, 1.99, 47.0], [-9.52, 4.01, 46.05], [-12.18, 4.02, 45.57], [-2.96, 4.0, 45.26], [-17.55, 1.99, 45.27], [-5.89, 1.99, 45.04], [-1.06, 1.99, 44.36], [-8.7, 2.0, 44.44], [-11.49, 2.0, 44.05], [-14.24, 4.01, 43.7], [-16.96, 4.01, 43.61], [-5.08, 4.01, 43.37], [-0.07, 4.0, 42.99], [-7.94, 4.01, 42.56], [-3.01, 1.99, 42.55], [-13.39, 2.0, 42.13], [-16.37, 1.99, 41.73], [-2.0, 4.0, 40.86], [-10.83, 1.98, 40.84], [-5.0, 4.01, 40.58], [-9.18, 3.99, 40.13], [-13.68, 4.01, 40.01], [-16.49, 3.99, 39.76], [-19.17, 4.01, 39.59], [-2.31, 1.98, 39.03], [-4.99, 2.0, 38.87], [-7.8, 1.98, 38.62], [-12.3, 2.0, 38.5], [-16.48, 1.98, 38.05], [-10.65, 4.01, 37.79], [-19.48, 1.99, 37.77], [-5.11, 4.01, 36.9], [-8.09, 3.99, 36.5], [-18.47, 4.0, 36.08], [-13.55, 1.98, 36.07], [-1.84, 1.96, 35.49], [-16.42, 1.98, 35.36], [-4.59, 1.92, 35.18], [-7.26, 2.08, 34.62], [-10.13, 3.95, 34.62], [-12.88, 3.98, 34.3], [-0.72, 4.04, 34.21], [-15.55, 4.04, 33.71], [-3.99, 3.83, 33.45], [-18.46, 1.98, 33.49], [-9.61, 1.98, 32.97], [-12.23, 2.02, 32.46], [-17.6, 4.0, 31.92], [-8.05, 1.97, 30.79], [-0.77, 3.66, 31.41], [-6.07, 3.57, 31.73], [-16.75, 2.14, 30.19], [-2.81, 1.96, 31.87], [-4.67, 1.84, 30.03], [-17.65, 8.04, 48.85], [-0.62, 8.03, 48.57], [-3.3, 8.04, 48.81], [-16.19, 6.02, 47.58], [-0.85, 6.02, 47.06], [-14.38, 8.04, 47.25], [-3.69, 6.02, 47.0], [-9.52, 8.05, 46.05], [-12.18, 8.05, 45.57], [-2.96, 8.04, 45.26], [-17.55, 6.02, 45.27], [-5.89, 6.02, 45.04], [-1.06, 6.02, 44.36], [-8.7, 6.03, 44.44], [-11.49, 6.03, 44.05], [-14.24, 8.05, 43.7], [-16.96, 8.04, 43.61], [-5.08, 8.04, 43.37], [-0.07, 8.04, 42.99], [-7.94, 8.05, 42.56], [-3.01, 6.02, 42.55], [-13.39, 6.03, 42.13], [-16.37, 6.02, 41.73], [-2.0, 8.03, 40.86], [-10.83, 6.01, 40.84], [-5.0, 8.05, 40.58], [-9.18, 8.02, 40.13], [-13.68, 8.05, 40.01], [-16.49, 8.03, 39.76], [-19.17, 8.04, 39.59], [-2.31, 6.01, 39.03], [-4.99, 6.03, 38.87], [-7.8, 6.02, 38.62], [-12.3, 6.04, 38.5], [-16.48, 6.01, 38.05], [-10.65, 8.05, 37.79], [-19.48, 6.03, 37.77], [-5.11, 8.04, 36.9], [-8.09, 8.03, 36.5], [-18.47, 8.04, 36.08], [-13.55, 6.01, 36.07], [-1.87, 6.03, 35.59], [-16.46, 6.03, 35.37], [-4.53, 6.04, 35.02], [-7.29, 6.02, 34.85], [-10.13, 0.02, 34.6], [-12.91, 8.05, 34.25], [-0.69, 7.99, 34.2], [-15.58, 8.02, 33.68], [-4.17, 0.04, 33.22], [-18.57, 6.05, 33.45], [-9.58, 6.01, 33.18], [-12.2, 5.99, 32.45], [-17.6, 0.08, 31.75], [-7.69, 5.66, 31.34], [-0.81, 0.31, 31.4], [-5.72, 7.28, 30.47], [-17.97, 6.05, 30.2], [-1.18, 6.03, 30.33], [-3.93, 5.46, 30.79]], "relaxed_positions_A": [[-11.05, 3.73, 7.15], [-13.51, 1.97, 7.97], [-13.51, 7.08, 7.98], [-11.05, 1.13, 9.43], [-11.05, 6.14, 9.58], [-13.51, 3.94, 10.36], [-13.5, 7.95, 11.64], [-11.05, 2.15, 12.32], [-11.05, 5.22, 12.61], [-13.51, 2.84, 13.96], [-13.51, 5.91, 14.25], [-11.05, 0.17, 14.92], [-11.05, 4.21, 16.2], [-13.51, 1.88, 16.87], [-13.51, 6.87, 17.16], [-11.05, 1.19, 18.51], [-11.05, 6.19, 18.8], [-13.51, 3.86, 19.47], [-13.51, 7.89, 20.76], [-11.05, 2.15, 21.42], [-11.05, 5.22, 21.71], [-13.51, 2.84, 23.06], [-13.51, 5.91, 23.35], [-11.12, 0.17, 24.04], [-11.17, 4.09, 25.42], [-13.54, 1.72, 25.89], [-13.49, 6.78, 26.32], [-11.25, 1.03, 27.83], [-11.11, 6.11, 27.86], [-13.42, 5.19, 29.78], [-6.14, 3.73, 7.15], [-8.6, 1.97, 7.97], [-8.6, 7.08, 7.98], [-6.14, 1.13, 9.43], [-6.14, 6.14, 9.58], [-8.59, 3.94, 10.36], [-8.59, 7.95, 11.64], [-6.14, 2.15, 12.32], [-6.14, 5.22, 12.61], [-8.59, 2.84, 13.96], [-8.59, 5.91, 14.25], [-6.14, 0.17, 14.92], [-6.14, 4.21, 16.2], [-8.59, 1.88, 16.87], [-8.59, 6.87, 17.16], [-6.14, 1.19, 18.51], [-6.14, 6.19, 18.8], [-8.59, 3.86, 19.47], [-8.59, 7.89, 20.76], [-6.14, 2.15, 21.42], [-6.14, 5.22, 21.71], [-8.59, 2.84, 23.06], [-8.59, 5.91, 23.35], [-6.18, 0.15, 24.03], [-6.28, 4.25, 25.21], [-8.7, 1.99, 26.06], [-8.76, 7.0, 26.3], [-6.23, 1.23, 27.63], [-6.26, 6.27, 27.65], [-8.72, 4.17, 28.6], [-1.23, 3.73, 7.15], [-3.68, 1.97, 7.97], [-3.69, 7.08, 7.98], [-1.23, 1.13, 9.43], [-1.23, 6.14, 9.58], [-3.68, 3.94, 10.36], [-3.68, 7.95, 11.64], [-1.23, 2.15, 12.32], [-1.23, 5.22, 12.61], [-3.68, 2.84, 13.96], [-3.68, 5.91, 14.25], [-1.23, 0.17, 14.92], [-1.23, 4.21, 16.2], [-3.68, 1.88, 16.87], [-3.68, 6.87, 17.16], [-1.23, 1.19, 18.51], [-1.23, 6.19, 18.8], [-3.68, 3.86, 19.47], [-3.68, 7.89, 20.76], [-1.23, 2.15, 21.42], [-1.23, 5.22, 21.71], [-3.68, 2.84, 23.06], [-3.68, 5.91, 23.35], [-1.25, 0.16, 24.01], [-1.25, 4.1, 25.25], [-3.68, 1.89, 25.94], [-3.73, 6.99, 26.23], [-1.25, 0.99, 27.79], [-1.32, 6.03, 27.75], [-3.92, 4.07, 28.24], [-15.96, 3.73, 7.15], [-18.42, 1.97, 7.97], [-18.42, 7.08, 7.98], [-15.96, 1.13, 9.43], [-15.97, 6.14, 9.58], [-18.42, 3.94, 10.36], [-18.41, 7.95, 11.64], [-15.96, 2.15, 12.32], [-15.96, 5.22, 12.61], [-18.42, 2.84, 13.96], [-18.42, 5.91, 14.25], [-15.96, 0.17, 14.92], [-15.96, 4.21, 16.2], [-18.42, 1.88, 16.87], [-18.42, 6.87, 17.16], [-15.96, 1.19, 18.51], [-15.96, 6.19, 18.8], [-18.42, 3.86, 19.47], [-18.42, 7.89, 20.76], [-15.96, 2.15, 21.42], [-15.96, 5.22, 21.71], [-18.42, 2.84, 23.06], [-18.42, 5.91, 23.35], [-15.92, 0.15, 24.0], [-15.91, 4.03, 25.38], [-18.48, 1.86, 26.05], [-18.45, 6.9, 26.26], [-15.85, 1.1, 27.72], [-15.98, 6.01, 27.82], [-18.44, 3.99, 28.51], [-17.36, 4.03, 48.72], [-0.33, 4.03, 48.44], [-3.02, 4.03, 48.68], [-15.9, 2.01, 47.45], [-0.56, 2.01, 46.93], [-14.1, 4.03, 47.12], [-3.4, 2.01, 46.87], [-9.23, 4.04, 45.92], [-11.89, 4.04, 45.44], [-2.67, 4.03, 45.13], [-17.26, 2.02, 45.14], [-5.6, 2.02, 44.92], [-0.77, 2.01, 44.24], [-8.42, 2.02, 44.31], [-11.2, 2.03, 43.92], [-13.96, 4.04, 43.57], [-16.67, 4.03, 43.48], [-4.79, 4.03, 43.24], [0.22, 4.03, 42.87], [-7.65, 4.04, 42.43], [-2.72, 2.02, 42.42], [-13.1, 2.02, 42.0], [-16.09, 2.01, 41.6], [-1.71, 4.02, 40.73], [-10.54, 2.0, 40.71], [-4.72, 4.04, 40.46], [-8.89, 4.01, 40.0], [-13.39, 4.04, 39.88], [-16.2, 4.02, 39.63], [-18.88, 4.04, 39.47], [-2.02, 2.01, 38.91], [-4.7, 2.03, 38.74], [-7.51, 2.01, 38.49], [-12.01, 2.03, 38.37], [-16.19, 2.01, 37.92], [-10.36, 4.04, 37.66], [-19.19, 2.02, 37.64], [-4.82, 4.03, 36.77], [-7.8, 4.02, 36.37], [-18.18, 4.03, 35.95], [-13.26, 2.0, 35.94], [-1.46, 1.99, 35.65], [-16.21, 2.0, 35.22], [-4.1, 1.92, 35.09], [-6.86, 2.14, 34.39], [-9.88, 4.0, 34.56], [-12.61, 4.02, 34.2], [-0.55, 3.99, 34.08], [-15.29, 4.06, 33.63], [-3.51, 3.79, 33.33], [-18.27, 2.0, 33.32], [-9.35, 2.07, 32.83], [-11.98, 2.07, 32.33], [-17.28, 4.04, 31.87], [-7.79, 1.41, 30.76], [-0.52, 3.91, 31.2], [-5.88, 3.28, 31.85], [-16.54, 2.19, 30.12], [-2.47, 1.97, 31.61], [-4.52, 1.67, 30.03], [-17.36, 8.07, 48.72], [-0.33, 8.06, 48.44], [-3.02, 8.06, 48.68], [-15.9, 6.05, 47.45], [-0.56, 6.04, 46.93], [-14.1, 8.06, 47.12], [-3.4, 6.04, 46.87], [-9.23, 8.07, 45.92], [-11.89, 8.08, 45.44], [-2.67, 8.06, 45.13], [-17.26, 6.05, 45.14], [-5.6, 6.05, 44.92], [-0.77, 6.04, 44.24], [-8.42, 6.05, 44.31], [-11.2, 6.06, 43.92], [-13.96, 8.07, 43.57], [-16.67, 8.06, 43.48], [-4.79, 8.07, 43.24], [0.22, 8.06, 42.87], [-7.65, 8.07, 42.43], [-2.72, 6.05, 42.42], [-13.1, 6.06, 42.0], [-16.09, 6.05, 41.6], [-1.71, 8.06, 40.73], [-10.54, 6.03, 40.71], [-4.72, 8.07, 40.46], [-8.89, 8.05, 40.0], [-13.39, 8.07, 39.88], [-16.2, 8.05, 39.63], [-18.88, 8.07, 39.47], [-2.02, 6.04, 38.91], [-4.7, 6.06, 38.74], [-7.51, 6.04, 38.49], [-12.01, 6.06, 38.37], [-16.19, 6.04, 37.92], [-10.36, 8.07, 37.66], [-19.19, 6.05, 37.64], [-4.82, 8.06, 36.77], [-7.8, 8.05, 36.37], [-18.18, 8.06, 35.95], [-13.26, 6.03, 35.94], [-1.54, 6.03, 35.55], [-16.24, 6.08, 35.22], [-4.17, 6.02, 34.91], [-7.0, 6.06, 34.68], [-9.87, 0.15, 34.51], [-12.65, 8.1, 34.12], [-0.53, 8.08, 34.05], [-15.34, 8.07, 33.55], [-3.35, -0.0, 33.22], [-18.34, 6.12, 33.22], [-9.37, 6.06, 33.11], [-11.99, 6.03, 32.41], [-17.32, 0.09, 31.61], [-7.85, 5.03, 31.25], [-0.46, 0.32, 31.03], [-6.23, 7.1, 30.31], [-16.55, 5.99, 30.06], [-1.78, 6.15, 30.48], [-4.32, 5.39, 30.78]], "largest_force_eV_per_A": 0.065}, "notes_on_the_results": {"warnings": ["Alone, the slab of Y₂S₃ carries a field, by which its bare levels were moved 0.16 eV.", "In r²SCAN's narrower gaps the two crystals' bands overlap, so charge that passes between them may make the offsets too small.", "The joined cell has rearranged, moving an atom of Sr in SrCaSi by 1.8 Å and an atom of Y in Y₂S₃ by 2.9 Å, and another search could end elsewhere.", "Alone, the slab of Y₂S₃ has rearranged, moving an atom of Y by 3.0 Å, much as in the joined cell. Its bare levels are that slab's, and the work is measured against it."]}, "run_times": ["structure search with the learned potential PET-MAD and D3 (240 atoms): 551 s on 16 vCPUs (AMD EPYC).", "r²SCAN+rVV10 potentials and edges of a bulk crystal in our DFT code, 2 runs (12 to 30 atoms): 6 to 10 s each on 16 vCPUs (AMD EPYC).", "HSE06 band edges of a bulk crystal in our DFT code (12 atoms): 9 s on 16 vCPUs (AMD EPYC).", "HSE06 band edges of a bulk crystal in our DFT code (30 atoms): 9 s on 60 vCPUs (AMD EPYC).", "r²SCAN+rVV10 relaxation of a slab in our DFT code, 6 runs (120 to 240 atoms): 171 to 4,316 s each on 16 vCPUs (Intel Xeon).", "r²SCAN+rVV10 single point of a slab in our DFT code, 2 runs (240 atoms): 395 to 537 s each on 60 vCPUs (Intel Xeon).", "r²SCAN+rVV10 single point of a slab in our DFT code, 3 runs (120 atoms): 169 to 309 s each on 16 vCPUs (Intel Xeon)."]}